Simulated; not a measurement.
{"series": "Pairs of a vacancy of Si with a defect on a site of Si in 3C-SiC, at the charge 0", "what_changes": "the partner", "about": "These values are gathered from the members' own records, and the series may have further members that aren't given here. A pair of members is compared in the methods that have both. The methods disagree on it if two put it in opposite orders, each by more than any stated margin, and it's otherwise too close to tell if one is within that margin. Signs are counted likewise. A percentage is null where the mean size is within the margin. Agreement between methods doesn't show that they're right.", "quantities": [{"quantity": "the relaxation volume, in Å³", "methods_and_checks": ["Plane-wave PAW DFT, from supercells' stresses, with each method on its own lattice. Against measurements, and as a share of their mean size, HSE06 missed the volumes of 12 dopants in Si, Ge, GaAs and diamond by 20% on average, the pressure shifts of 16 levels in Si, Ge, GaAs and InP by 19%, and the traceless dipoles of 6 defects in Si and diamond by 26%, with every clear sign right. Most of those levels' shifts are largely the band's own. No other host was checked, and so no oxide or nitride."], "members": [{"member": "C on a site of Si", "HSE06": -6.7, "DD-r²SCAN": -6.4, "r²SCAN": -6.6}, {"member": "P on a site of Si"}]}]}